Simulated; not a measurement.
{"property": "segregation of a dopant, solute or vacancy to a planar fault", "host": "TiN", "host_structure": "rock-salt", "fault": "coherent twin boundary through the cations on (1 1 1)", "guest": "Si on a site of N", "series": ["Guests on sites of N at the coherent twin boundary through the cations on (1 1 1) in rock-salt TiN"], "definition": "A segregation energy is that of the cell with the guest at a site, less that with it at the reference, 8.6 Å from the fault's middle. A negative one means that the fault binds the guest. The crystal is mirrored across the boundary.", "method": "r²SCAN, with plane waves and PAW, in a fixed periodic cell of 252 sites, in which the faults lie 17 Å apart and the guest 9.0 Å from its images. The learned potential PET-MAD, which knows no charge, relaxed 12 starts, with the guest or its neighbours pushed off each site. r²SCAN relaxed every atom, from each ideal site, keeping each start's symmetry. The plane waves faded out smoothly about a cutoff of 510 eV, with Gaussian smearing of 0.2 eV, and energies are taken to zero width. It was relaxed on 3×3×1 k-points, and its energy is on 8×8×2. The DFT code's search for lower electronic states ran on each final structure, on the coarser mesh, and included magnetic ones. PBEsol and RPBE repeated the main sites as single points on r²SCAN's structures, at 480 and 480 eV. The structures were scaled by 0.993 for PBEsol and 1.010 for RPBE, which brings the pure host to that functional's own volume. There is no spin–orbit coupling, and no vibration or temperature. Neighbours are listed out to 2.58 Å, or to 1.22 times the nearest one's distance if that is more.", "known_errors": "These segregation energies haven't been checked against measurements. Wider or longer cells, or denser k-meshes, moved the energies of ten substitutional solutes in nonmagnetic elemental metals by 0.005 eV (5%) on average, and at most by 0.02. Larger cells weren't tried in compounds. A search with three times the starts and no symmetry changed one of 13 cases drawn at random, none of them an interstitial, by over 0.01 eV. That was Ni in TiN, by 0.06, which can leave its site in several directions. A metal's expansion is an estimate, corrected by the finer mesh's stress and a guessed stiffness, and can differ by 0.05 Å from its relaxed structure's.", "segregation_energy_on_the_site_nearest_the_fault's_middle_eV": {"r2SCAN": -0.821, "PBEsol": -0.646, "RPBE": -0.658}, "agreement": "The methods agree on the sign. They span 0.175, or 25% of their mean size.", "sites": [{"height_ang": -1.29, "segregation_energy_eV": {"r2SCAN": -0.821, "PBEsol": -0.646, "RPBE": -0.658}, "r2SCAN": {"without_the_guest": {"neighbours_ang": "3 Ti at 2.096, 3 Ti at 2.159", "bader_charge_e": -1.8}, "neighbours_ang": "3 Ti at 2.265, 1 N at 2.278, 3 Ti at 2.339", "move_off_the_site_ang": 0.29, "bader_charge_e": -1.08, "segregation_on_the_coarser_mesh_eV": -0.885}}, {"height_ang": -3.7, "segregation_energy_eV": {"r2SCAN": -0.074, "PBEsol": -0.08, "RPBE": -0.075}, "r2SCAN": {"without_the_guest": {"neighbours_ang": "3 Ti at 2.116, 3 Ti at 2.126", "bader_charge_e": -1.82}, "neighbours_ang": "6 Ti at 2.289", "move_off_the_site_ang": 0.0, "bader_charge_e": -1.17, "segregation_on_the_coarser_mesh_eV": -0.124}}, {"height_ang": -6.16, "segregation_energy_eV": {"r2SCAN": 0.016}, "r2SCAN": {"without_the_guest": {"neighbours_ang": "6 Ti at 2.112", "bader_charge_e": -1.84}, "neighbours_ang": "6 Ti at 2.279", "move_off_the_site_ang": 0.0, "bader_charge_e": -1.2, "segregation_on_the_coarser_mesh_eV": -0.03}}, {"height_ang": -8.6, "role": "the reference", "stands_at_eV": 0.0, "r2SCAN": {"without_the_guest": {"neighbours_ang": "6 Ti at 2.120", "bader_charge_e": -1.83}, "neighbours_ang": "6 Ti at 2.281", "move_off_the_site_ang": 0.0, "bader_charge_e": -1.19}}], "change_in_the_fault's_energy_for_each_percent_of_those_sites_mJ_per_m2": {"about": "It's an estimate for dilute guests spread at random, with no segregation. One part sums the energies on the 4 atomic planes of N nearest the fault, and is uncertain by about 1.3, from the reference alone. The other is from the fault's own stress, as each per cent changes the lattice by +0.215%, taken as alike along all axes.", "r2SCAN": -23.0, "its_parts": {"from_the_sites": -37.0, "from_the_lattice": 14.0}}, "relaxation_volume_at_the_reference_from_the_cell's_pressure_r2SCAN_ang3": 12.3, "clean_fault_r2SCAN": {"energy_mJ_per_m2": 437, "expansion_along_the_normal_ang": 0.09, "volume_for_each_site_ang3": 9.53}, "perfect_crystal_r2SCAN": {"space_group": "Fm-3m (225)", "unstrained_cell_to_which_the_indices_refer": {"a_ang": 4.232, "b_ang": 4.232, "c_ang": 4.232, "alpha": 90.0, "beta": 90.0, "gamma": 90.0}, "bulk_modulus_at_fixed_shape_and_sites_GPa": 296}, "structures_r2SCAN": {"about": "The atoms are those nearest the guest, in Å from it, with z along the fault's normal.", "cell_ang": [[8.978, 0.0, 0.0], [-4.489, 7.775, 0.0], [0.0, 0.0, 34.388]], "at_a_height_of_-1.29_ang": ["Si 0.000 0.000 0.000", "Ti 1.730 0.999 1.067", "Ti 0.000 -1.998 1.067", "Ti -1.730 0.999 1.067", "N 0.000 0.000 2.278", "Ti 1.542 -0.890 -1.517", "Ti 0.000 1.781 -1.517", "Ti -1.542 -0.890 -1.517", "N 1.529 2.631 -0.291", "N -1.514 -2.640 -0.291", "N 3.043 0.008 -0.291", "N 1.514 -2.640 -0.291", "N -3.043 0.008 -0.291", "N -1.529 2.631 -0.291", "N 1.508 0.871 -2.728", "N 0.000 -1.742 -2.728", "N -1.508 0.871 -2.728", "Ti 3.006 -1.736 1.015", "Ti 0.000 3.472 1.015", "Ti -3.006 -1.736 1.015", "Ti 3.000 1.732 -1.503", "Ti 0.000 -3.464 -1.503", "Ti -3.000 1.732 -1.503", "N 1.497 2.627 2.337", "N -1.527 -2.610 2.337", "N 3.024 -0.018 2.337", "N 1.527 -2.610 2.337", "N -3.024 -0.018 2.337", "N -1.497 2.627 2.337", "Ti 1.484 -0.857 3.505"], "at_the_reference": ["Si 0.000 0.000 0.000", "Ti 1.603 0.926 1.333", "Ti 0.000 -1.851 1.333", "Ti 1.603 -0.926 -1.333", "Ti -1.603 0.926 1.333", "Ti 0.000 1.851 -1.333", "Ti -1.603 -0.926 -1.333", "N 1.510 2.616 0.000", "N -1.510 -2.616 0.000", "N 3.021 0.000 0.000", "N 1.510 -2.616 0.000", "N -3.021 0.000 0.000", "N -1.510 2.616 0.000", "N 1.513 0.874 -2.487", "N 1.513 -0.874 2.487", "N 0.000 -1.747 -2.487", "N 0.000 1.747 2.487", "N -1.513 0.874 -2.487", "N -1.513 -0.874 2.487", "Ti 3.001 1.732 -1.238", "Ti 0.000 -3.465 -1.238", "Ti -3.001 1.732 -1.238", "Ti 3.001 -1.732 1.238", "Ti 0.000 3.465 1.238", "Ti -3.001 -1.732 1.238", "Ti 0.000 0.000 3.688", "Ti 0.000 0.000 -3.688"]}, "run_times": ["r²SCAN relaxation of the perfect crystal, in the DFT code (2 atoms): 21 s on 8 vCPUs (AMD EPYC).", "a search of a boundary's structures on the learned potential PET-MAD (28 atoms): 35 s on 16 vCPUs (Intel Xeon).", "r²SCAN relaxation of a fault, with single points of it and of the perfect crystal, in the DFT code (28 atoms): 541 s on 16 vCPUs (AMD EPYC).", "a search of a guest's sites and forms on the learned potential PET-MAD (252 atoms): 104 s on 16 vCPUs (AMD EPYC).", "r²SCAN runs of the wide cell without a guest, in the DFT code, 2 runs (252 atoms): 291 to 843 s each on 16 vCPUs (AMD EPYC, Intel Xeon).", "r²SCAN relaxation and single point of a guest at one site, in the DFT code, 4 runs (252 atoms): 1,506 to 2,776 s each on 32 vCPUs (Intel Xeon).", "PBEsol search for the perfect crystal's volume, in the DFT code (2 atoms): 8 s on 8 vCPUs (AMD EPYC).", "PBEsol single points on r²SCAN's structures, in the DFT code, 3 runs (252 atoms): 774 to 2,622 s each on 16 vCPUs (AMD EPYC, AMD EPYC 9755, Intel Xeon).", "RPBE search for the perfect crystal's volume, in the DFT code (2 atoms): 6 s on 8 vCPUs (AMD EPYC).", "RPBE single points on r²SCAN's structures, in the DFT code, 3 runs (252 atoms): 1,276 to 2,965 s each on 16 vCPUs (AMD EPYC 9755, Intel Xeon, Intel Xeon Platinum 8488C)."]}